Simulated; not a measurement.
{"title": "Diffusion of Ge through TaC, as an interstitial", "series": ["Ge in conducting carbides, between the sites", "Guests in TaC, between the sites"], "method": "Plane-wave PAW DFT in our DFT code, in a neutral periodic cell of the ideal crystal, of fixed size, at 0 K, with no zero-point energy or spin–orbit coupling. The learned potentials PET-MAD-S 1.6 and PET-OMat-S 1.0 proposed starting structures, and give none of the values. r²SCAN relaxed them with quicker settings: a 2×2×2 k-mesh, a smearing of 0.2 eV, coarser grids, larger cores for a host's late metals, and plane waves that fade out around 390 eV. r²SCAN's energies are single points at those structures, on a 5×5×5 mesh (interpolated from a coarser one) with that cutoff at 390 eV and a search for lower electronic and magnetic states, and are extrapolated from a smearing of 0.1 eV to none. PBEsol, RPBE and optB86b-vdW gave single points on the coarse mesh, with spin only where r²SCAN has moments and with those structures stretched to each one's own lattice, and take r²SCAN's correction for the mesh. Tantalum has 13 valence electrons.", "search": "As the barrier was high, each potential led a search of its own. In the one that is kept, the potential found 5 forms and tried 42 paths between them. Over both, r²SCAN made 25 relaxations, screened the saddles that could matter by single points, and made 10 climbing-image elastic bands, from bent starts. No saddle's vibrations were calculated. The search lets the guest push out a host atom that stays near, but adds no other defect to the ideal crystal. This is diffusion through the perfect lattice, while in a real film grain boundaries are often much faster.", "definitions": "The migration barrier is the highest saddle of the lowest path found on which the guest can travel without end, over the defect's lowest form. The highest saddle over the guest's own element is the solution energy plus the barrier. The guest comes from diamond-cubic Ge. The host's formation energy takes its carbon from diamond. A relaxation volume is by how much the defect would swell a free crystal, and directions are on the conventional cell's three axes.", "known_errors": "Interstitials' barriers in compounds haven't been checked against measurements. In tests, a final mesh 1.6 times as dense moved 9 barriers by 0.01 eV on average (0.4% of their size, and 0.03 eV at most), and 21 vacancies' formation energies by 0.03 eV on average (1.4% of their size, and 0.13 eV at most). Cells of twice the size moved 14 barriers by 0.09 eV on average (3.0% of their size, and 0.39 eV at most), and 12 vacancies' formation energies by 0.07 eV on average (2.3% of their size, and 0.29 eV at most). VASP in our DFT code's place moved 7 barriers by 0.01 eV on average (0.3% of their size, and 0.02 eV at most), and 4 vacancies' formation energies by 0.01 eV on average (0.3% of their size, and 0.02 eV at most). The search can miss a lower path or form. Of 53 routes that a test searched again, twice as hard and with other potentials, 4 ended with a saddle or a resting form over 0.1 eV lower, and 2 with one that much higher, by up to 23% of the barrier. ", "host": {"name": "TaC", "structure": "rock salt", "space_group": "Fm-3m (225)", "r²SCAN lattice constants, Å": [4.462, 4.462, 4.462], "r²SCAN bulk modulus, GPa": 336, "supercell": "128 sites, at least 12.62 Å from their images", "formation energy, eV per atom": {"r²SCAN": -0.74, "PBEsol": -0.68, "RPBE": -0.65, "optB86b-vdW": -0.7}, "r²SCAN mean Bader charges, e": {"Ta": 2.01, "C": -2.01}, "r²SCAN chemical potentials, in eV from the pure elements'": {"Ta-rich (where C vacancies cost nothing)": {"Ta": -0.85, "C": -0.63}, "C-rich": {"Ta": -1.48, "C": 0.0}}}, "values": {"migration barrier, eV": {"r²SCAN": 3.45, "PBEsol": 3.57, "RPBE": 3.41, "optB86b-vdW": 3.48}, "solution energy, eV": {"r²SCAN": 9.24, "PBEsol": 8.94, "RPBE": 8.91, "optB86b-vdW": 8.97}, "highest saddle over the guest's own element, eV": {"r²SCAN": 12.69, "PBEsol": 12.51, "RPBE": 12.33, "optB86b-vdW": 12.45}, "directions": "That barrier is for travel in all three dimensions.", "with the guest never resting on a host atom's site": {"lowest such form over the lowest of all, eV": {"r²SCAN": 1.22, "PBEsol": 1.32, "RPBE": 1.37, "optB86b-vdW": 1.35}, "migration barrier from that form, eV": {"r²SCAN": 2.23, "PBEsol": 2.25, "RPBE": 2.05, "optB86b-vdW": 2.13}}, "agreement": "r²SCAN, PBEsol, RPBE and optB86b-vdW put the migration barrier from 3.41 to 3.57 eV, a spread of 5% of r²SCAN's value."}, "rates": {"about": "Each is log₁₀ of a rate in s⁻¹, as ν exp(−E/kT) with that functional's energy. ν is 5.4 THz, the frequency in a sine-shaped well of the limiting hop's r²SCAN height, length and mass. That leaves out the entropy and the number of equivalent hops, which can add two or more decades, and an error of 0.1 eV is 0.75 decades at 400 °C.", "one interstitial's passages over the highest saddle": {"100 °C": {"r²SCAN": -33.9, "PBEsol": -35.5, "RPBE": -33.4, "optB86b-vdW": -34.3}, "400 °C": {"r²SCAN": -13.1, "PBEsol": -14.0, "RPBE": -12.8, "optB86b-vdW": -13.3}, "800 °C": {"r²SCAN": -3.5, "PBEsol": -4.0, "RPBE": -3.3, "optB86b-vdW": -3.6}}}, "the lowest form, in r²SCAN": {"form": "The guest is on a site of C, 0.13 Å from its centre. An atom of C (1.9 Å from the guest) lies off the sites, 1.39 Å from an atom of C.", "guest's nearest atoms' distances, Å": {"C": [1.93], "Ta": [2.46, 2.48, 2.48, 2.48, 2.48, 2.49]}, "guest's Bader charge, e": -0.66, "guest's Bader volume, Å³": 14.5, "guest's moment, μB": 0.0, "relaxation volume, Å³": 22.2, "atoms around the guest (x y z from it, Å)": "C 1.32 -1.33 -0.44; Ta -0.10 0.11 2.46; Ta -0.35 -2.45 0.09; Ta 2.45 0.34 0.07; Ta -0.10 2.48 0.03; Ta -2.48 0.10 0.03; Ta -0.16 0.16 -2.48; C 2.16 0.10 2.26; C -0.10 -2.16 2.26; C 2.22 -2.21 0.15; C -0.17 -2.17 -2.28; C 2.18 0.17 -2.28; C -2.34 0.09 -2.22; C -0.09 2.35 -2.22; C 2.17 2.40 0.03; C -2.41 -2.17 0.03; C -2.33 0.09 2.26; C -0.08 2.33 2.26; C -2.32 2.32 0.02"}, "the highest saddle, in r²SCAN": {"on a hop in which": "the guest moves 2.23 Å", "guest's nearest atoms' distances, Å": {"C": [1.83, 1.83], "Ta": [2.21, 2.3]}, "guest's Bader charge, e": 0.69, "guest's Bader volume, Å³": 9.8, "guest's moment, μB": 0.0, "relaxation volume, Å³": 23.9, "atoms around the guest (x y z from it, Å)": "C 1.47 0.00 -1.08; C -1.08 0.00 1.47; Ta -1.57 0.00 -1.57; Ta 1.62 0.00 1.62; C -1.02 -2.13 -1.02; C -1.02 2.13 -1.02; Ta -1.01 2.31 1.31; Ta 1.31 2.31 -1.01; C 1.28 2.19 1.28; Ta -1.02 -2.31 1.30; Ta 1.30 -2.31 -1.02; C 1.28 -2.20 1.28"}, "path": {"about": "Energies here are r²SCAN's with the quicker settings, over form A, which is the lowest with the final ones. These hops can be repeated without end, and each round advances the guest by 2.23 Å along [1 0 0] on average.", "forms": {"A": {"energy, eV": 0.0, "form": "The guest is on a site of C, 0.13 Å from its centre. An atom of C (1.9 Å from the guest) lies off the sites, 1.39 Å from an atom of C."}, "B": {"energy, eV": 1.16, "form": "The guest lies off the sites, 1.93 Å from the nearest."}}, "hops": [{"from": "B", "to": "B", "in which": "the guest moves 2.23 Å", "top, eV": 3.35}]}, "run_times": ["r²SCAN relaxation of the perfect supercell, in our DFT code (128 atoms): 65 s on 16 vCPUs (AMD EPYC).", "r²SCAN single points at the full cutoff, on the fine mesh with a search for lower electronic states, and on the coarse mesh, in our DFT code, 4 runs (128 to 129 atoms): 639 to 918 s each on 16 vCPUs (AMD EPYC, Intel Xeon).", "single points in PBEsol, RPBE, optB86b-vdW, in our DFT code, 2 runs (128 to 129 atoms): 100 to 361 s each on 8 vCPUs (AMD EPYC).", "relaxations of a reference crystal or molecule in each functional, in our DFT code, 8 runs (1 to 8 atoms): 4 to 17 s each on 8 vCPUs (AMD EPYC).", "a search for forms and paths with the learned potential PET-OMat-S 1.0, which only proposes structures (129 atoms): 547 s on 8 vCPUs (Intel Xeon).", "a stretch of the search for the lowest path, which is many r²SCAN relaxations and elastic bands, in our DFT code, 3 runs (129 atoms): 945 to 3,120 s each on 16 vCPUs (AMD EPYC).", "a search for forms and paths with the learned potential PET-MAD-S 1.6, which only proposes structures (129 atoms): 2,321 s on 8 vCPUs (AMD EPYC)."]}